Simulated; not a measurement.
{"reaction": "Ru(C2H5)Cp(CO) + SiH4 → RuH(C2H5)(SiH3)Cp(CO)", "what": "Oxidative addition in the gas: the metal inserts into the Si–H bond of SiH4.", "abbreviations": {"Cp": "cyclopentadienyl, C5H5"}, "about": "One reaction of two uncharged molecules in the gas. The first is a precursor for atomic layer or chemical vapour deposition, a fragment of one or the product of its earlier exchanges, and the other a co-reactant, etchant, by-product or radical that it may meet. Such reactions run where doses overlap, and are only analogues of those on a surface. The reaction was listed by rule, so the same pair may react faster in another way, and its molecules may never have been made. Each is taken as a monomer, though some, such as BH3 and many of Al's, dimerise. Formulas show which atoms are joined, and no multiple bonds.", "method": {"program": "PySCF 2.15.1, in Gaussian basis sets with density fitting. Elements beyond Kr have scalar-relativistic core potentials, and lighter ones no relativity.", "search": "The learned potential OrbMol-v2 searched each molecule's shapes, conformers and spins. It sought the path from random guesses with the bonds half made, and by drawing the free molecules together, and followed each saddle down on both sides. Isomers of one complex are taken to interconvert freely.", "structures": "The lowest few forms of each molecule and the lowest path's saddles were relaxed in ωB97X-D3(BJ), in def2-TZVP with def2-SVP on C and H. So were that path's intermediates, and the reactants' complex and the deepest one where the potential binds them by over 34 kJ/mol, in one whole spin. That functional also gave the harmonic vibrations (by finite differences), the dipoles, the Mayer bond orders and the Hirshfeld charges, whose free atoms are spherical, spin-restricted Hartree–Fock ones.", "energies": "Single points on those structures in def2-TZVPD, with no counterpoise correction. ωB97M-V is the main method, and each molecule has the spin that is lowest in it. Open shells are unrestricted, and so is a singlet saddle, pair's complex or molecule with a partly filled d shell, where ωB97X-D3(BJ) finds that lower. Those states were tested for stability only in that functional, from which the others start. The d⁰ molecules of Cr, Ru and Os were tested too, unless a doubt says otherwise, but are taken as open shells only where all four functionals prefer that by 8 kJ/mol or more, since exact exchange favours it. Other singlet molecules are restricted and untested. r²SCAN has no exact exchange, and usually puts barriers too low. Spin–orbit coupling is left out, but for the levels of free O, OH and halogen atoms, which are from separate first-order PBE0 runs in our DFT code.", "thermal_terms": "Ideal gases at 1 bar, of rigid rotors with unscaled harmonic vibrations, each in one conformer. The entropy of modes under about 100 cm⁻¹ is damped by Grimme's formula. All the methods share these terms.", "rates": "Transition-state theory from the free reactants over each saddle, with Eckart's tunnelling. That is in series with their meeting, as hard spheres 5 Å across, and with the products' parting, by detailed balance with such a meeting (or for a single product, with its falling apart at kT/h). They're forward rates, in the limit of high pressure, with any complex in a steady state. An error of 10 kJ/mol changes one eightfold at 300 °C. The shared entropies' error can be tenfold too, and isn't in the spread."}, "known_errors": ["Against measurements on small molecules, ωB97M-V missed three of our five marks. Its reaction enthalpies are off by 7 kJ/mol on average (8%) in 27 cases with no transition metal, which passed, and by 20 (24%) in 14 with one, which missed. Its 16 rates of abstraction are off threefold on average, which passed. Its 12 other rates are off twentyfold, and their changes between like cases by 106%, which missed. The worst are its only two of transition metals: Ti(NMe2)4 with NH3 is ten million times too slow, for no known reason, and Fe(CO)4 with H2, which changes spin, 20,000 times too fast. Its 20 activation energies are off by 7 kJ/mol (42%), which missed. In that order CCSD(T), which lacks that Ti case, is off by 6%, 16%, elevenfold, eightfold and 21%. Four more cases have no calculated rate. Nearly all the rates are of silanes and germanes, and none is of Mo, W, Ru, Rh or Ir, nor of an exchange between centres, a silylation, an addition to an oxo or a transfer of O.", "In 47 random cases with a rate, most of them small, a separate search from other random starts gave one over ten times higher in 1 (2%), by 300,000 times, and over ten times lower in 2.", "DFT refines only the potential's lowest saddle for a stage, unless that fails. "], "molecules": {"Ru(C2H5)Cp(CO)": {"spin": "singlet", "charges_e": ["Ru +0.29"], "dipole_D": 2.5, "symmetry_number": 1}, "SiH4": {"spin": "singlet", "reacting_bonds": ["Si–H 1.48 Å, order 0.96"], "charges_e": ["Si +0.29"], "dipole_D": 0.0, "symmetry_number": 12}, "RuH(C2H5)(SiH3)Cp(CO)": {"spin": "singlet", "reacting_bonds": ["Ru–Si 2.37 Å, order 0.82", "Ru–H 1.60 Å, order 0.63"], "charges_e": ["Ru +0.31"], "dipole_D": 3.4, "symmetry_number": 1}}, "the_parted_bond_in_the_product": "Si–H 1.93 Å, order 0.26", "reaction_enthalpy_at_298_K_kJ_mol": {"ωB97M-V": -86.6, "PW6B95-D3(BJ)": -81.1, "PBE0-D3(BJ)": -94.8, "r²SCAN-D4": -97.3, "range": "16.2 kJ/mol, 18% of their mean size", "signs": "agree"}, "of_which_zero_point_kJ_mol": 14.7, "reaction_entropy_at_298_K_J_mol_K": -147.3, "ωB97M-V_reaction_free_energy_at_1_bar_kJ_mol": {"100 °C": -31.3, "200 °C": -16.4, "300 °C": -1.6, "400 °C": 13.1}, "paths": [{"whole_spin": "singlet", "tries": 220, "path": "The lowest found. A lower one may exist.", "stages": [{"saddle_between": "the reactants' complex and the product, by descents in DFT", "imaginary_mode_cm-1": "100i", "enthalpy_over_the_free_reactants_at_298_K_kJ_mol": {"ωB97M-V": 47.0, "PW6B95-D3(BJ)": 45.8, "PBE0-D3(BJ)": 48.3, "r²SCAN-D4": 46.4, "range": "2.5 kJ/mol, 5% of their mean size", "signs": "agree"}, "of_which_zero_point_kJ_mol": 1.3, "entropy_at_298_K_J_mol_K": -115.4, "parting": ["Si–H 1.49 Å, order 0.93"], "forming": ["Ru–Si 3.58 Å, order 0.07", "Ru–H 3.10 Å, order 0.00"], "charge_on_the_first_reactants_atoms_e": 0.04, "structure_Å": "Ru 0.00 0.00 0.00; C -0.66 0.50 -1.84; H 0.31 1.11 -1.87; H -1.47 1.24 -1.95; C -0.70 -0.51 -2.98; H -0.70 -0.03 -3.97; H 0.16 -1.20 -2.95; H -1.62 -1.12 -2.91; C 1.66 -1.20 0.93; H 2.68 -0.84 1.03; C 0.64 -1.06 1.89; H 0.73 -0.57 2.86; C -0.57 -1.59 1.31; H -1.54 -1.64 1.80; C -0.24 -2.17 0.03; H -0.94 -2.67 -0.63; C 1.12 -1.90 -0.22; H 1.69 -2.20 -1.11; C -1.05 1.34 0.78; O -1.70 2.09 1.35; Si 2.42 2.54 0.71; H 2.65 1.57 -0.39; H 3.57 3.48 0.75; H 2.34 1.83 2.01; H 1.18 3.31 0.46"}]}], "rates": {"°C": [100, 200, 300, 400], "log10_rate_constant_cm3_per_molecule_and_s": {"ωB97M-V": [-19.2, -17.7, -16.7, -16.0], "PW6B95-D3(BJ)": [-19.0, -17.5, -16.6, -15.9], "PBE0-D3(BJ)": [-19.3, -17.8, -16.8, -16.1], "r²SCAN-D4": [-19.1, -17.6, -16.6, -15.9], "range": [0.3, 0.3, 0.2, 0.2]}, "ωB97M-V_log10_chance_per_collision": [-9.8, -8.4, -7.4, -6.7], "ωB97M-V_limited_at_300_°C_by": "a saddle", "ωB97M-V_tunnelling_factor_at_the_highest_saddle": [1.0, 1.0, 1.0, 1.0]}, "doubts": ["A single product has to lose its energy in collisions, so at a reactor's low pressure the rate can be far lower, or the product may fall apart in another way.", "Some of these results are doubtful; see the notes after them."], "notes_on_the_results": {"doubts": ["On the potential the singlet saddle's descent towards the reactants stops in a strained form, about 53 kJ/mol over them. The way between the two wasn't sought, so the barrier may be higher.", "In the product the parted bond is only 0.45 Å longer than it was, so some of it remains, as a bridge or as in a σ complex."]}, "run_times": ["search over shapes, conformers and spins, with the learned potential OrbMol-v2, 2 runs (5 to 20 atoms): 13 to 138 s each on 4 vCPUs (AMD EPYC, Intel Xeon).", "ωB97X-D3(BJ) relaxations and vibrations, and single points in four functionals, in PySCF, 2 runs (20 to 25 atoms): 1,433 to 5,290 s each on 8 vCPUs (AMD EPYC, Intel Xeon).", "ωB97X-D3(BJ) relaxations and vibrations, and single points in four functionals, in PySCF (5 atoms): 24 s on 4 vCPUs (AMD EPYC).", "search over shapes, conformers and spins, with the learned potential OrbMol-v2 (25 atoms): 209 s on 16 vCPUs (AMD EPYC).", "search for a reaction's path, with the learned potential OrbMol-v2, 2 runs (25 atoms): 659 to 1,644 s each on 16 vCPUs (AMD EPYC, Intel Xeon).", "ωB97X-D3(BJ) saddle search and vibrations, and single points in four functionals, in PySCF (25 atoms): 6,644 s on 8 vCPUs (Intel Xeon)."]}